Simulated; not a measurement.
{"property": "nucleation of a metal on a surface: a small cluster, flat against heaped", "metal": "W", "atoms": 6, "substrate": "bare cubic TaN(100), distorted", "series": ["W clusters on bare cubic TaN(100), distorted, by the number of atoms", "Clusters of 6 atoms on bare cubic TaN(100), distorted, by the metal", "Clusters of 6 W atoms, by the substrate"], "slab": "The slab was cut from the bulk crystal, with 3 atomic layers. The lowest is held at the bulk's places. Its cell has 96 atoms. Real cubic TaN has vacancies. This perfect, thin slab distorts, which in r²SCAN+rVV10 lifts one top N in four and lowers the energy by about 0.17 eV for each top Ta. That pattern is this cell's, not a measured one, and another functional or an adsorbate can change it. ", "method": "Plane-wave PAW DFT, with a dipole correction, a 3×3 k-mesh and 0.15 eV of Gaussian smearing, from which the energies are extrapolated to none. PBEsol (cutoff 510 eV) chose the structures. r²SCAN+rVV10 (510 eV) and RPBE (510 eV) relaxed those again wherever they give a value, with no wider search. All are on r²SCAN+rVV10's lattice. In the DFT code each final energy had a search for lower electronic states with collinear spins, which doesn't try every magnetic order. There is no spin–orbit, zero-point or thermal term, and no vibrations were calculated. The free atom is in each method's lowest state, which needn't be the real atom's.", "search": "The learned potentials PET-MAD-S v1.6.0 and PET-OMat-S v1.0.0 (with D3) and a third one relaxed 550 random, grown and altered starts, and any that split or came within 4.3 Å of its periodic image was dropped. PBEsol at 450 eV on a 2×2 k-mesh shifted off Γ began to relax 29 of their low structures, and went on with 10, of which 4 had the full settings. A potential also chose some of the relaxations' steps, but every structure here ends on DFT's own forces (at most 0.06 eV/Å, or 0.08 in the other relaxed methods).", "definitions": "A cluster is heaped if an atom sits on top of others, or stands over 1.2 Å above one and clearly further from the slab, so an upright one counts. Any other is called flat, and can be tilted, puckered or even three-dimensional. Either may be a saddle. One under which a bond of the slab has parted counts apart, as reacted. Reactions, alloying and defects weren't searched for. But for their difference, the energies are of the lower of flat and heaped, and a positive binding is a gain.", "known_errors": "This method missed our own marks against measurements. In r²SCAN+rVV10, dimers' binding on metals had a median error of 47% (0.09 eV; always guessing the measured median gives 34%), too strong in 6 of 14, with the right sign in 10 of 11 changes over 0.1 eV. Lone atoms' binding, nearly all on metals, had a median error of 26% (0.53 eV; always guessing the measured median gives 15%), too strong in 21 of 26, with the right sign in 48 of 62 changes over 0.1 eV. Whether the flat cluster of six is the lower gave the observed wetting in 50 of 59 pairs, and wrongly said 'wets' in 9 and 'does not wet' in 0, while guessing that metals alone are wetted gets 50. No nitride, silica or passivated face was among these. A search of twice the effort from another seed, on 25 random pairs of this sort, ended over 0.1 eV lower for 8 of 129 structures and as much higher for 1 (by at most 1.2 eV, or 11% of that one's binding against free atoms). It found 6 forms that the first hadn't, and missed 3. With a denser mesh (and a metal one layer thicker) or a wider sheet, the binding per atom of 12 clusters of four against free atoms moved by at most 0.09 eV (2%). Heaped less flat moved by at most 0.11 eV (10% of its mean size), but for one case whose new search missed the lowest heap, by 2.0 eV.", "doubts": ["Some of these results are doubtful; see the notes after them."], "energies_eV": {"heaped less flat, for the whole cluster (positive if flat is lower)": {"PBEsol": 0.04}, "binding per atom, against lone adatoms": {"PBEsol": 1.99}, "binding of the last atom, against a lone adatom": {"PBEsol": 1.98}, "energy per atom over the bulk metal": {"PBEsol": 2.08}, "binding per atom, against free atoms": {"PBEsol": 7.06}, "binding against two clusters, of 4 and 2 atoms": {"PBEsol": 2.42}, "binding against two clusters, of 3 and 3 atoms": {"PBEsol": 3.49}}, "changes_of_form": ["In r²SCAN+rVV10 the flat cluster pulled atoms of this thin slab's middle layer off the held one, so its energy there isn't used.", "In RPBE the flat cluster pulled atoms of this thin slab's middle layer off the held one, so its energy there isn't used."], "reacted_over_the_lowest_intact_in_PBEsol_eV": -1.68, "structures_in_PBEsol": {"surface_cell_ang": [[12.41, 0.0], [0.0, 12.41]], "flat": {"shape": "planar", "raised_atoms": 0, "distances_between_neighbours_ang": [2.48, 2.48, 2.52, 2.73, 2.73, 2.74, 2.74], "each_atom's_nearest_in_the_slab_ang": ["N 2.02", "N 2.00", "N 2.00", "N 2.02", "N 2.02", "N 2.02"], "heights_over_the_clean_slab's_highest_atom_but_H_ang": [1.62, 1.56, 1.56, 1.62, 1.62, 1.62], "largest_move_of_a_slab_atom_but_H_ang": 0.42, "bader_charge_e": 0.54, "atoms'_Hirshfeld_moments_muB": [0.0, 0.0, 0.0, 0.0, 0.0, 0.0], "moment_of_the_cell_muB": 0.0, "work_function_eV": 4.1, "binding_within_the_cluster_lifted_off_and_frozen_eV": 21.46, "binding_of_that_frozen_cluster_to_the_slab_eV": 20.93, "distance_to_its_periodic_image_ang": 6.9, "atoms_from_its_middle_ang": ["W -1.24 -2.73 0.02", "W 1.26 0.00 -0.04", "W -1.26 0.00 -0.04", "W 1.24 2.74 0.02", "W 1.24 -2.74 0.02", "W -1.24 2.73 0.02"], "nearest_slab_atoms_ang": ["N -1.57 0.00 -2.01", "N 1.57 0.00 -2.01", "N -1.59 3.08 -1.94", "N 1.59 -3.09 -1.94", "N -1.59 -3.08 -1.94", "N 1.59 3.09 -1.94", "Ta 0.00 1.54 -2.00", "Ta 0.00 -1.54 -2.00", "Ta 0.00 4.72 -1.70", "Ta 0.00 -4.72 -1.70", "Ta 3.23 -1.49 -1.89", "Ta 3.23 1.49 -1.89", "Ta -3.23 1.49 -1.89", "Ta -3.23 -1.49 -1.89", "Ta -3.14 4.73 -1.93", "Ta -3.14 -4.73 -1.93", "Ta 3.15 -4.73 -1.93", "Ta 3.15 4.73 -1.93"]}, "heaped": {"shape": "three-dimensional", "raised_atoms": 2, "distances_between_neighbours_ang": [2.33, 2.45, 2.45, 2.52, 2.52, 2.6, 2.63, 2.63, 2.83, 2.83, 2.83], "each_atom's_nearest_in_the_slab_ang": ["Ta 3.83", "N 2.05", "N 2.05", "N 2.07", "N 2.07", "Ta 4.00"], "heights_over_the_clean_slab's_highest_atom_but_H_ang": [3.39, 1.61, 1.61, 1.66, 1.65, 3.64], "largest_move_of_a_slab_atom_but_H_ang": 0.41, "bader_charge_e": 0.39, "atoms'_Hirshfeld_moments_muB": [0.0, 0.0, 0.0, 0.0, 0.0, 0.0], "moment_of_the_cell_muB": 0.0, "work_function_eV": 3.71, "binding_within_the_cluster_lifted_off_and_frozen_eV": 28.32, "binding_of_that_frozen_cluster_to_the_slab_eV": 14.03, "distance_to_its_periodic_image_ang": 9.2, "atoms_from_its_middle_ang": ["W 0.00 1.84 1.13", "W -1.42 0.92 -0.65", "W 1.42 0.91 -0.65", "W -1.30 -1.60 -0.60", "W 1.30 -1.60 -0.61", "W 0.00 -0.47 1.38"], "nearest_slab_atoms_ang": ["N -1.52 1.18 -2.67", "N 1.51 1.20 -2.67", "N -1.62 -1.98 -2.61", "N 1.61 -1.99 -2.62", "Ta 0.00 -0.39 -2.63", "Ta 3.25 -0.36 -2.56", "Ta -3.25 -0.36 -2.56", "Ta -0.02 -3.57 -2.50", "Ta -0.01 2.91 -2.55", "Ta -3.18 2.62 -2.54", "Ta 3.19 2.62 -2.54", "Ta -3.15 -3.56 -2.60", "Ta 3.18 -3.57 -2.59"]}, "reacted": {"shape": "planar", "distances_between_neighbours_ang": [2.49, 2.53, 2.54, 2.54, 2.57, 2.57, 2.62, 3.08, 3.19], "each_atom's_nearest_in_the_slab_ang": ["N 1.99", "N 2.04", "N 1.94", "N 1.89", "N 2.05", "N 1.95"], "heights_over_the_clean_slab's_highest_atom_but_H_ang": [1.59, 1.61, 1.93, 1.46, 1.61, 1.89], "slab_bonds_parted": {"N–Ta": 8}, "largest_move_of_a_slab_atom_but_H_ang": 1.83, "bader_charge_e": 0.83, "atoms'_Hirshfeld_moments_muB": [0.0, 0.0, 0.0, 0.0, 0.0, 0.0], "moment_of_the_cell_muB": 0.0, "work_function_eV": 4.25, "distance_to_its_periodic_image_ang": 7.3, "atoms_from_its_middle_ang": ["W -2.73 1.50 -0.10", "W 0.15 -1.29 -0.07", "W 2.34 1.01 0.24", "W 2.76 -1.49 -0.22", "W -0.17 1.21 -0.07", "W -2.35 -0.94 0.21"], "nearest_slab_atoms_ang": ["N 4.60 -1.79 -0.54", "N 3.48 2.38 -0.51", "N -3.53 -2.19 -0.71", "N -3.02 1.50 -2.06", "N 0.00 -1.74 -2.05", "N 0.10 1.61 -2.06", "Ta 1.58 -0.09 -2.12", "Ta -1.41 -0.05 -2.16", "Ta 1.86 2.90 -1.72", "Ta 1.62 -3.25 -2.03", "Ta -4.26 -0.38 -1.81", "Ta -1.43 3.24 -1.99", "Ta -1.74 -3.04 -1.78", "Ta 4.85 -0.23 -1.93", "Ta 4.69 -3.20 -1.95", "Ta -4.69 2.97 -2.03"]}}, "lone_adatom": {"binding_against_the_free_atom_eV": {"PBEsol": 5.08, "r²SCAN+rVV10": 4.2, "RPBE": 3.73}, "in_PBEsol": {"each_atom's_nearest_in_the_slab_ang": ["N 1.94"], "heights_over_the_clean_slab's_highest_atom_but_H_ang": [1.44], "largest_move_of_a_slab_atom_but_H_ang": 0.29, "bader_charge_e": -0.1, "atoms'_Hirshfeld_moments_muB": [0.0], "moment_of_the_cell_muB": 0.0, "work_function_eV": 3.37}}, "free_atom's_unpaired_electrons": {"PBEsol": 6.0, "r²SCAN+rVV10": 6.0, "RPBE": 6.0}, "bulk_metal_cohesive_energy_eV": {"PBEsol": 9.14, "r²SCAN+rVV10": 8.35, "RPBE": 7.66}, "clean_slab_in_PBEsol": {"work_function_eV": 3.39}, "other_runs": "Those of the lone adatom, the clean slab and the other references are in this pair's record of two atoms, and each smaller cluster's in its own.", "notes_on_the_results": {"doubts": ["With 1, 2, 3, 4, 5 and 6 W a reacted structure lies lower in PBEsol, so the intact ones that the energies use are only metastable.", "The program questioned the state or energy of the flat cluster of 5 in r²SCAN+rVV10 (unconfirmed_state).", "The clean slab is magnetic in r²SCAN+rVV10, which may be an artefact, and the energies there include whatever of that magnetism the metal quenches."]}, "run_times": ["relaxations with a learned potential, and not DFT, 5 runs (102 atoms): 2 to 19 s each on one shared H100.", "search for a cluster's structures on the learned potential PET-MAD-S v1.6.0 (102 atoms): 1,194 s on 8 vCPUs (AMD EPYC).", "search for a cluster's structures on the learned potential PET-OMat-S v1.0.0 (102 atoms): 864 s on 8 vCPUs (AMD EPYC).", "PBEsol points of a first look at a cluster, in the DFT code, 12 runs (102 atoms): 233 to 316 s each on 16 vCPUs (AMD EPYC).", "PBEsol points of a first look at a cluster (first steps chosen on PET-OMat-S v1.0.0, corrected to them), in the DFT code, 8 runs (102 atoms): 226 to 331 s each on 16 vCPUs (AMD EPYC).", "PBEsol points of a first look at a cluster (first steps chosen on PET-MAD-S v1.6.0, corrected to them), in the DFT code, 9 runs (102 atoms): 237 to 379 s each on 16 vCPUs (AMD EPYC).", "PBEsol points that relax a cluster, in the DFT code, 3 runs (102 atoms): 168 to 572 s each on 8 vCPUs (AMD EPYC).", "PBEsol points that relax a cluster (first steps chosen on PET-MAD-S v1.6.0, corrected to them), in the DFT code, 6 runs (102 atoms): 283 to 493 s each on 8 vCPUs (AMD EPYC).", "PBEsol points that relax a cluster (first steps chosen on PET-OMat-S v1.0.0, corrected to them), in the DFT code (102 atoms): 2,007 s on 8 vCPUs (Intel Xeon).", "PBEsol points that relax a cluster, with the search for lower states, in the DFT code, 2 runs (102 atoms): 627 to 735 s each on 32 vCPUs (AMD EPYC).", "PBEsol points that relax a cluster, with the search for lower states (first steps chosen on PET-OMat-S v1.0.0, corrected to them), in the DFT code (102 atoms): 2,749 s on 32 vCPUs (Intel Xeon).", "PBEsol points that relax a cluster, with the search for lower states (first steps chosen on PET-MAD-S v1.6.0, corrected to them), in the DFT code (102 atoms): 710 s on 32 vCPUs (AMD EPYC).", "r²SCAN+rVV10 points that relax a cluster, with the search for lower states, in the DFT code, 3 runs (102 atoms): 3,987 to 7,528 s each on 32 vCPUs (AMD EPYC, Intel Xeon).", "RPBE points that relax a cluster, with the search for lower states, in the DFT code, 2 runs (102 atoms): 2,337 to 4,423 s each on 32 vCPUs (AMD EPYC).", "PBEsol single points of a cluster lifted off its slab, with the search for lower states, in the DFT code, 2 runs (6 atoms): 63 to 135 s each on 8 vCPUs (AMD EPYC, Intel Xeon)."]}